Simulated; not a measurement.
{"series": "The size of Te on a site of O in crystals with a gap, at the charge 0", "what_changes": "the host", "about": "These values are gathered from the members' own records, and the series may have further members that aren't given here. A pair of members is compared in the methods that have both. The methods disagree on it if two put it in opposite orders, each by more than any stated margin, and it's otherwise too close to tell if one is within that margin. Signs are counted likewise. A percentage is null where the mean size is within the margin. Agreement between methods doesn't show that they're right.", "quantities": [{"quantity": "the relaxation volume, in Å³", "methods_and_checks": ["Plane-wave PAW DFT, from supercells' stresses, with each method on its own lattice. Against measurements, and as a share of their mean size, HSE06 missed the volumes of 12 dopants in Si, Ge, GaAs and diamond by 20% on average, the pressure shifts of 16 levels in Si, Ge, GaAs and InP by 19%, and the traceless dipoles of 6 defects in Si and diamond by 26%, with every clear sign right. Most of those levels' shifts are largely the band's own. No other host was checked, and so no oxide or nitride."], "members": [{"member": "bixbyite In2O3", "HSE06": 26.5, "DD-r²SCAN": 25.8, "r²SCAN": 26.4}, {"member": "monoclinic HfO2", "HSE06": 13.4, "DD-r²SCAN": 12.6, "r²SCAN": 13.2}, {"member": "monoclinic ZrO2", "HSE06": 12.9, "DD-r²SCAN": 11.2, "r²SCAN": 11.8}, {"member": "wurtzite ZnO", "HSE06": 21.6, "DD-r²SCAN": 21.1, "r²SCAN": 21.1}, {"member": "α-Al2O3", "HSE06": 28.1, "DD-r²SCAN": 27.8, "r²SCAN": 28.7}, {"member": "α-quartz", "note": "This volume may depend on the supercell."}, {"member": "β-Ga2O3", "HSE06": 23.5, "DD-r²SCAN": 23.2, "r²SCAN": 23.9}]}]}